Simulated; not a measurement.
{"formula": "RaCa6O(PO4)4", "space_group": "R-3m", "property": "orbital make-up of the electronic states", "method": {"name": "r²SCAN, with Löwdin's projections of the states", "program": "our DFT code", "known_error": "In our tests on 61 crystals, our DFT code and VASP agreed within 0.05 eV on a centre and 1 point on a share nine times in ten, but another choice of orbitals often changes a share by 10 to 60% of itself, and typically moves a centre by 0.1 eV, or by 0.3 for an early metal's d and 0.7 for a metal's p."}, "notes": ["Our DFT code projects the states on free atoms' orbitals, made orthogonal by Löwdin's method, and our own script averages over energy, so counts and shares are approximate.", "A shell's centre is the mean energy of the middle 80% of its filled states, over all its element's atoms, and its marks are the means around their 10% and 90% points. Its count includes its share of the bonds, so a formally empty shell has one too.", "What a shell has below the lowest energy that is counted, as in the 2s bands of N, O and F, is left out, so its count can be short.", "Energies are from the valence-band top, and states are counted down to −12 eV. A shell may have gaps between its marks, so its centre is a mean and needn't be a level. Weight in a distant band can pull a mark far out, and the centre too.", "The shares of the highest filled and the lowest empty state are means over any states that are degenerate with them. Those within 0.3 eV can differ, since a flatter band nearby can outweigh that state.", "The empty d shells of Ra and Ca are projected on for the shares, and not for the counts.", "The d shells of Ra and Ca are wide enough to take in part of the neighbours' states, so their weight in the filled states can be too high.", "The values leave out spin–orbit coupling.", "The remaining notes are on the crystal's structure and ground state.", "Nearly all the compounds of Ra from which the hull is built are copies of like elements' compounds, so a missing competing phase is likelier than usual.", "The gap in r²SCAN is typically 20 to 30% too narrow, by our tests."], "caution": "Some of these results are doubtful; see the notes after them.", "values": {"filled_shells": {"P 3p": {"electrons_per_atom": 1.0, "centre_eV": -5.57, "lower_mark_eV": -6.2, "upper_mark_eV": -3.9}, "O 2p": {"electrons_per_atom": 5.2, "centre_eV": -3.16, "lower_mark_eV": -6.4, "upper_mark_eV": -0.9}}, "shares_within_0.3_eV_of_the_valence_band_top_percent": {"O 2p": 88, "Ca 3d": 7, "the rest": 4}, "shares_within_0.3_eV_of_the_conduction_band_bottom_percent": {"Ca 3d": 25, "Ra 6d": 3, "O 2p": 3, "the rest": 69}, "shares_of_the_highest_filled_state_percent": {"O 2p": 90, "Ca 3d": 7, "the rest": 3}, "shares_of_the_lowest_empty_state_percent": {"Ca 3d": 20, "Ra 6d": 3, "O 2p": 1, "the rest": 76}}, "structure": {"cell": {"a": 7.122, "c": 25.106}, "sites": [["Ra", "3a", 0, 0, 0], ["Ca", "18h", 0.1552, 0.8448, 0.4364], ["P", "6c", 0, 0, 0.1341], ["P", "6c", 0, 0, 0.3166], ["O", "3b", 0, 0, 0.5], ["O", "6c", 0, 0, 0.1957], ["O", "6c", 0, 0, 0.3787], ["O", "18h", 0.1166, 0.8834, 0.7054], ["O", "18h", 0.1185, 0.8815, 0.1156]], "relaxed_in": "r²SCAN", "starting_structure": "a guess, made by putting other elements into another crystal's structure, with its cell estimated from like compounds, by learned potentials and a fit to DFT's volumes"}, "ground_state": {"method": "r²SCAN", "program": "our DFT code", "energy_above_hull_meV_per_atom": 0, "magnetic_order": "none"}, "notes_on_the_results": {"notes": ["The rest of the states lies in shells that aren't named, such as most elements' outer s, or in no orbital, as between the atoms. At the conduction-band bottom it is so large that the named shells are a poor description. Most metals' empty p shells aren't projected on, so their neighbours' counts and shares take in part of that weight."]}, "run_times": {"this_property": ["Our DFT code, r²SCAN single point with density of states, 2 runs (28 atoms, 5×5×5 k-mesh, 10×10×10 k-mesh for the density of states): 66 to 82 s each on 16 vCPUs (Intel Xeon).", "Of these, the runs added for the analysis of the shells (methods run: r²SCAN) used 22 vCPU-minutes.", "Of these, the runs added for the analysis of the band edges (methods run: r²SCAN) used 18 vCPU-minutes.", "A calculation may also rest on runs that weren't added for it."]}}